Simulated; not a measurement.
{"series": "Adsorption of NH2 on rutile TiO₂(110)", "what_changes": "how the surface is ended", "about": "These values are gathered from the members' own records, and the series may have further members that aren't given here. A pair of members is compared in the methods that have both. The methods disagree on it if two put it in opposite orders, each by more than any stated margin, and it's otherwise too close to tell if one is within that margin. Signs are counted likewise. A percentage is null where the mean size is within the margin. Agreement between methods doesn't show that they're right.", "quantities": [{"quantity": "adsorption energy, in eV", "methods_and_checks": ["Plane-wave PAW DFT, with one adsorbate in a periodic slab's cell. A learned potential proposed the poses, r²SCAN+rVV10 relaxed the best, and the other functionals took its lowest structure, which they relaxed again on metals and left as it was elsewhere, so another form may be lower in them. Each value is for the lowest structure found in which the adsorbate stays whole, counted from the clean slab and the free adsorbate, and is negative for binding. A member that reacted in every start, or in effect in its lowest structure, is missing. Reactions weren't searched for and no barrier was calculated, so a member with no remark on a lower product may be only metastable too. Members can also differ in their cell, as each one's coverage shows, and unlike surfaces in their slab's thickness and in how fully they're ended."], "members": [{"member": "bare rutile TiO₂(110)", "note": "0.9 per nm²; N bonded to the surface's Ti at 2.18 Å; its class is unchecked against measurements", "r²SCAN+rVV10": -1.26, "rev-vdW-DF2": -1.17, "RPBE-D3": -1.04, "HSE06-D3": -1.22, "ωB97M-V": -1.23}, {"member": "chlorinated rutile TiO₂(110), with 2.6 terminal Cl and 2.6 bridging Cl per nm²", "note": "0.9 per nm²; N bonded to the surface's Ti at 2.14 Å, hydrogen-bonded; its class is unchecked against measurements", "r²SCAN+rVV10": -1.54, "rev-vdW-DF2": -1.47, "RPBE-D3": -1.27, "HSE06-D3": -1.48, "ωB97M-V": -1.48}, {"member": "fluorinated rutile TiO₂(110), with 5.2 terminal F and 5.2 bridging F per nm²", "note": "0.9 per nm²; N bonded to the surface's Ti at 2.19 Å, hydrogen-bonded; counted from a metastable form of the clean slab; its class is unchecked against measurements", "r²SCAN+rVV10": -0.61, "rev-vdW-DF2": -0.51, "RPBE-D3": -0.31, "HSE06-D3": -0.53, "ωB97M-V": -0.53}], "agreement": {"margin": 0.05, "all methods": {"on_each_member's_sign": {"agree": 3, "disagree": 0}, "on_each_pair's_order": {"agree": 3, "disagree": 0}}, "rev-vdW-DF2 against r²SCAN+rVV10": {"on_each_member's_sign": {"agree": 3, "disagree": 0}, "on_each_pair's_order": {"agree": 3, "disagree": 0}, "mean_difference": 0.0867, "mean_absolute_difference_as_percent_of_the_mean_size": 7.6, "mean_absolute_difference_in_changes_between_members_as_percent_of_their_mean_size": 3.2}, "RPBE-D3 against r²SCAN+rVV10": {"on_each_member's_sign": {"agree": 3, "disagree": 0}, "on_each_pair's_order": {"agree": 3, "disagree": 0}, "mean_difference": 0.263, "mean_absolute_difference_as_percent_of_the_mean_size": 23.2, "mean_absolute_difference_in_changes_between_members_as_percent_of_their_mean_size": 8.6}, "HSE06-D3 against r²SCAN+rVV10": {"on_each_member's_sign": {"agree": 3, "disagree": 0}, "on_each_pair's_order": {"agree": 3, "disagree": 0}, "mean_difference": 0.06, "mean_absolute_difference_as_percent_of_the_mean_size": 5.3, "mean_absolute_difference_in_changes_between_members_as_percent_of_their_mean_size": 4.3}, "ωB97M-V against r²SCAN+rVV10": {"on_each_member's_sign": {"agree": 3, "disagree": 0}, "on_each_pair's_order": {"agree": 3, "disagree": 0}, "mean_difference": 0.0567, "mean_absolute_difference_as_percent_of_the_mean_size": 5.0, "mean_absolute_difference_in_changes_between_members_as_percent_of_their_mean_size": 5.4}}}]}